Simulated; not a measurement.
{"formula": "Ra2PI", "space_group": "R-3m", "property": "effective masses", "method": {"name": "r²SCAN+rVV10 without spin–orbit coupling or phonons, as the bare bands' conductivity masses, averaged over each edge's carriers at 300 K", "program": "The DFT code and BoltzTraP2 26.3.1"}, "notes": ["A carrier's mass is the harmonic mean over directions.", "The distance to the next band is the least at one k-point, among the states within 0.1 eV of the edge.", "Spin–orbit coupling on its heavy atoms can change the masses markedly.", "Coordinates of k are in the reciprocal axes of the conventional cell.", "The remaining notes are on the crystal's structure and ground state.", "Nearly all the compounds of Ra from which the hull is built are copies of like elements' compounds, so a missing competing phase is likelier than usual.", "The gap in r²SCAN+rVV10 is typically 20 to 30% too narrow, by our tests.", "With spin–orbit coupling a gap in r²SCAN+rVV10 is usually too narrow, so it needn't be nearer the real one than the gap without."], "caution": "Some of these results are doubtful; see the notes after them.", "values": {"electron_mass_mₑ": 0.47, "electron_masses_by_direction_mₑ": {"in the ab plane": 0.47, "along c": 0.48}, "electron_density_of_states_mass_mₑ": 1.1, "effective_density_of_conduction_states_at_300_K_per_cm3": 3e+19, "conduction_bottom_at": "zone-boundary point k = (0, 0.5, 1)", "distance_to_the_next_conduction_band_eV": 1.74, "hole_mass_mₑ": 6.3, "hole_masses_by_direction_mₑ": {"in the ab plane": 4.6, "along c": 22}, "hole_density_of_states_mass_mₑ": 12, "effective_density_of_valence_states_at_300_K_per_cm3": 1.1e+21, "valence_top_at": "zone-boundary point k = (0, 0.5, 1)", "distance_to_the_next_valence_band_eV": 0.0}, "structure": {"cell": {"a": 4.858, "c": 25.562}, "sites": [["Ra", "6c", 0, 0, 0.2663], ["P", "3a", 0, 0, 0], ["I", "3b", 0, 0, 0.5]], "relaxed_in": "r²SCAN+rVV10", "starting_structure": "a guess, made by putting other elements into another crystal's structure, with its cell estimated from like compounds, by learned potentials and a fit to DFT's volumes"}, "ground_state": {"method": "r²SCAN+rVV10", "program": "dft", "energy_above_hull_meV_per_atom": 0, "magnetic_order": "none"}, "notes_on_the_results": {"on_the_method": {"known_error": "We have no test on bands as narrow as its holes', whose masses depend strongly on the functional, and whose real carriers often hop as small polarons, while in our tests the electrons' masses of 12 semiconductors were 8% off HSE06's."}}, "run_times": {"this_property": ["r²SCAN+rVV10 single point with band energies, 3 runs (4 atoms, 50 k-points): from 23 s (bands at 42 k-points) to 38 s (bands at 211 k-points) on 4 vCPUs (Intel Xeon), summing to 87 s.", "r²SCAN+rVV10 single point with band energies, 3 runs (4 atoms, 50 k-points): from 12 s to 18 s (both of those: bands at 320 k-points) on 16 vCPUs (Intel Xeon), summing to 43 s.", "BoltzTraP2, band interpolation and Boltzmann transport (4 atoms, 4 bands, 542 irreducible k-points): 16 s on 4 vCPUs (AMD EPYC).", "Together these used 18 vCPU-minutes."]}}